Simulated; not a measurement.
{"material": "Fm-3m ThSe(100) on Pm-3m Na₃OCl(100)", "family": "metals on semiconductors and insulators", "design": {"substrate": "Na3OCl", "film": "ThSe", "fit": 1}, "method": "One abrupt interface between two stoichiometric slabs in vacuum, at 0 K, with the film strained to the substrate. Indices are on the axes of each space group's standard setting. Each crystal was relaxed beforehand in r²SCAN+rVV10 in VASP. The learned potential PET-MAD ranked its faces and endings, and with D3 chose the arrangement, and but for magnetic metals and some other magnets set the film's thinning and inner displacements and each slab's far face, which DFT holds as they are. r²SCAN+rVV10 in our DFT code (PAW, 480 eV, dipole correction) relaxed up to 6 Å on each side of the interface, and the same atoms of each slab alone, for up to three pairs of endings. The values are those of the pair with the highest work of separation less the cost of its two cuts, which is the potential's less what the bare slabs gain in DFT. Band edges are those of the unstrained bulk crystals in HSE06, plus any spin–orbit shift from r²SCAN in VASP, lined up by the atoms' potentials in each slab's middle, and followed to the interface along any field there.", "check_against_measurements": {"summary": "The barriers were compared with published measurements on 249 pairs, whatever face was measured and with a pair's two barriers related by its measured gap, and were 0.45 eV off for electrons and 0.53 for holes (root mean square), with the largest misses on wide gaps. Their differences between two substrates under one metal beat predicting none, though for electrons only narrowly without the gaps of over 5 eV, but those between two metals on one substrate didn't: they were 0.44 eV off against 0.38, though 70% of those measured at 0.2 eV or more had the right sign. The works were compared with those of 62 pairs, mostly from liquid drops on ceramics or glass and then raised by 28% (the median by which the solid metals' calculated surface energies exceed their liquids' measured surface tensions), and were 0.76 J/m² too high on average, most of all on nitrides, SiC and diamond, and their differences were worse than predicting none (1.04 against 0.54 J/m²). The dipole is unchecked. Where two metals' barriers were calculated to differ by 0.65 eV or more, the measured difference was typically a third of that, so a ranking of metals is the calculation's, and may not hold in real contacts. The 25 electron barriers that were calculated at 0.6 eV or less, with 1.5 eV or more for holes, were 0.5 eV too low on average. About a fifth of the library was added after this comparison: most of its magnets, ordered alloys and semimetals, every crystal of over 24 atoms, and those with Pr, Nd or a noble gas. Eleven electron barriers with those metals, seven of them Cr's, were then 0.77 eV off, or 0.43 without Cr on BN, which was 2.2 eV too low. Three more were stopped unfinished.", "properties": {"electron barrier": {"bar": "missed, with an error in a change of substrate of 0.63 eV, against a bar of 0.40 and 1.31 for predicting no change", "least_change_taken_as_resolved": "0.65 eV"}, "hole barrier": {"bar": "missed, with an error in a change of substrate of 0.80 eV, against a bar of 0.40 and 1.71 for predicting no change", "least_change_taken_as_resolved": "0.8 eV"}}, "failed": {"a barrier's change between two metals on one substrate": "an error of 0.44 eV, against a bar of 0.40 and 0.38 for predicting no change", "work of separation": "an error in a change of 1.04 J/m², against a bar of 0.45 and 0.54 for predicting no change"}}, "known_limit": "Against measurements of liquid metals on crystals with a gap, this method's works of separation did worse than predicting no change. They are those of ideal, clean faces, and can be many times the measured ones, above all on diamond, SiC and nitrides.", "warnings": ["Nothing tests how far the two crystals would react in time, or whether this interface could be grown. Other faces, endings or oxygen contents can give very different values."], "caution": "Some of these results are doubtful; see the notes after them.", "substrate": {"formula": "Na3OCl", "space_group": "Pm-3m", "lattice_lengths_A": [4.433, 4.433, 4.433], "face": "(100)", "cells_in_the_ending": 1, "outer_planes_before_relaxing": "Na₂O, NaCl at 2.2 Å", "on_the_relaxed_bare_face": "each element's outermost atom lies at a depth of 0.0 Å for Na, 0.1 Å for O and 2.3 Å for Cl", "hse06_gap_eV": 3.66, "r2scan_rvv10_gap_without_spin_orbit_coupling_eV": 2.75, "spin_orbit_coupling_included": false, "bare_ionisation_energy_eV": 5.2, "bare_electron_affinity_eV": 1.54}, "film": {"formula": "ThSe", "space_group": "Fm-3m", "lattice_lengths_A": [5.926, 5.926, 5.926], "face": "(100)", "cells_in_the_ending": 1, "outer_planes_before_relaxing": "ThSe, ThSe at 3.0 Å", "on_the_relaxed_bare_face": "each element's outermost atom lies at a depth of 0.0 Å for Se and 0.6 Å for Th", "note": "The lattice lengths are the unstrained crystal's, and the bare levels the strained film's.", "bare_work_function_eV": 2.74}, "fit": "9 cells of ThSe(100) on 8 of Na₃OCl(100), with [01-1] along [011], in 157.2 Å² and 272 atoms; the film is strained by −0.3% and −0.3% in the plane and +0.3% along its normal", "values": {"electron_barrier_eV": 0.13, "hole_barrier_eV": 3.54, "work_of_separation_J_per_m2": 1.4, "shortest_distance_across_A": 2.06, "interface_dipole_eV": 1.08}, "standard_errors": {"electron_barrier_eV": 0.2, "hole_barrier_eV": 0.2, "interface_dipole_eV": 0.2}, "definitions": {"electron_barrier_eV": "The substrate's conduction edge less the Fermi level.", "hole_barrier_eV": "The Fermi level less the substrate's valence edge.", "work_of_separation_J_per_m2": "The energy to part the interface into two relaxed slabs, with the film still strained.", "shortest_distance_across_A": "The shortest distance between an atom of the substrate and one of the film.", "interface_dipole_eV": "How far joining raises the film's levels against the substrate's, from where a common vacuum level puts them.", "standard_errors": "Rough allowances for tied endings, a field in a slab, charge in r²SCAN's bands or a semimetal's gap on the k-mesh. They aren't statistical, and leave out the method's own error."}, "search": ["the learned potential PET-MAD, with D3's dispersion, relaxed 32 placings of 2 pairs of endings, and has a work of separation of 1.27 J/m² for this one", "Na₃OCl ends, before relaxing and in one cell of its face, in Na₂O, NaCl at 2.2 Å", "ThSe ends, before relaxing and in one cell of its face, in ThSe, ThSe at 3.0 Å"], "other_endings": ["in the same DFT with Na₃OCl ending in NaCl, Na₂O at 2.2 Å, which ranks 1.00 J/m² behind: electron barrier 0.70 eV, hole barrier 2.97 eV, dipole +1.07 eV and work of separation 0.39 J/m², with a bare ionisation energy of 4.64 eV for Na₃OCl and Se–Na nearest across (its joined cell's furthest atom, of Na, moved 1.00 Å)"], "bonding": "shortest distance across 2.06 Å (Th–O, the film's atom first); contacts within 1.17 times their covalent radii and 0.7 Å of both atoms' shortest: Th–O 3.8 per nm² at 2.06–2.15 Å, Se–Na 10.2 per nm² at 2.76–3.34 Å, Th–Na 2.5 per nm² at 3.57–3.91 Å", "structure": {"cell_A": [[8.865, 8.865, 0.0], [-8.865, 8.865, 0.0], [0.0, 0.0, 46.08]], "symbols": "Na Cl Na Na O Na Cl Na Na O Na Cl Na Na O Na Cl Na Na O Na Cl Na Na O Na Cl Na Na O Na Cl Na Na O Na Cl Na Na O Na Cl Na Na O Na Cl Na Na O Na Cl Na Na O Na Cl Na Na O Na Cl Na Na O Na Cl Na Na O Na Cl Na Na O Na Cl Na Na O Na Cl Na Na O Na Cl Na Na O Na Cl Na Na O Na Cl Na Na O Na Cl Na Na O Na Cl Na Na O Na Cl Na Na O Na Cl Na Na O Na Cl Na Na O Na Cl Na Na O Na Cl Na Na O Na Cl Na Na O Na Cl Na Na O Na Cl Na Na O Na Cl Na Na O Na Cl Na Na O Na Cl Na Na O Na Cl Na Na O Na Cl Na Na O Na Cl Na Na O Na Cl Na Na O Na Cl Na Na O Na Cl Na Na O Na Cl Na Na O Th Se Th Se Th Se Th Se Th Se Th Se Th Se Th Se Th Se Th Se Th Se Th Se Th Se Th Se Th Se Th Se Th Se Th Se Th Se Th Se Th Se Th Se Th Se Th Se Th Se Th Se Th Se Th Se Th Se Th Se Th Se Th Se Th Se Th Se Th Se Th Se", "substrate_atoms": 200, "positions_from_the_learned_potential_A": [[-2.22, 6.65, 6.65], [4.42, 13.3, 6.76], [-4.43, 6.65, 8.84], [-2.23, 4.43, 8.85], [-2.22, 6.65, 8.83], [-2.22, 6.64, 11.05], [-4.44, 4.44, 11.05], [-4.43, 6.65, 13.26], [-2.22, 4.43, 13.26], [-2.22, 6.65, 13.26], [-2.22, 6.65, 15.48], [4.43, 13.3, 15.48], [-4.43, 6.65, 17.69], [-2.22, 4.43, 17.69], [-2.22, 6.65, 17.69], [-2.22, 6.65, 19.91], [4.43, 13.3, 19.91], [-4.43, 6.65, 22.13], [-2.22, 4.43, 22.13], [-2.22, 6.65, 22.13], [-2.67, 6.68, 24.27], [4.26, 13.19, 24.23], [-3.69, 4.84, 26.86], [-0.93, 4.65, 27.36], [-2.0, 6.0, 26.1], [-2.22, 11.08, 6.65], [-4.44, 8.87, 6.76], [-4.43, 11.09, 8.84], [-2.23, 8.87, 8.85], [-2.22, 11.08, 8.83], [-2.22, 11.08, 11.05], [-4.44, 8.87, 11.05], [-4.43, 11.08, 13.26], [-2.22, 8.87, 13.26], [-2.22, 11.08, 13.26], [-2.22, 11.08, 15.48], [-4.43, 8.87, 15.48], [-4.43, 11.08, 17.69], [-2.22, 8.87, 17.69], [-2.22, 11.08, 17.69], [-2.22, 11.08, 19.91], [-4.43, 8.87, 19.91], [-4.43, 11.08, 22.13], [-2.22, 8.87, 22.13], [-2.22, 11.08, 22.13], [-2.21, 10.98, 24.35], [-4.81, 8.63, 24.63], [-3.83, 10.76, 27.5], [-2.95, 7.5, 27.27], [-2.22, 9.32, 28.17], [2.22, 2.22, 6.65], [8.86, 8.87, 6.76], [-0.0, 2.22, 8.84], [-6.66, 8.87, 8.85], [2.22, 2.22, 8.83], [-6.65, 11.08, 11.05], [-0.0, 0.01, 11.05], [0.0, 2.22, 13.26], [-6.65, 8.87, 13.26], [-6.65, 11.08, 13.26], [-6.65, 11.08, 15.48], [0.0, 0.0, 15.48], [0.0, 2.22, 17.69], [-6.65, 8.87, 17.69], [-6.65, 11.08, 17.69], [-6.65, 11.08, 19.91], [0.0, 0.0, 19.91], [0.0, 2.22, 22.13], [-6.65, 8.87, 22.13], [-6.65, 11.08, 22.13], [-6.25, 11.17, 24.36], [7.68, 8.96, 25.28], [-0.14, 1.77, 27.11], [-6.09, 8.31, 27.27], [-8.05, 8.94, 28.1], [2.22, 6.65, 6.65], [-0.01, 4.43, 6.76], [-0.0, 6.65, 8.84], [2.2, 4.43, 8.85], [2.22, 6.65, 8.83], [2.21, 6.64, 11.05], [-0.0, 4.44, 11.05], [-0.0, 6.65, 13.26], [2.22, 4.43, 13.26], [2.22, 6.65, 13.26], [2.22, 6.65, 15.48], [0.0, 4.43, 15.48], [-0.0, 6.65, 17.69], [2.22, 4.43, 17.69], [2.22, 6.65, 17.69], [2.22, 6.65, 19.91], [0.0, 4.43, 19.91], [-0.0, 6.65, 22.13], [2.22, 4.43, 22.13], [2.22, 6.65, 22.13], [2.64, 6.67, 24.35], [0.32, 3.49, 25.05], [0.04, 6.49, 25.56], [2.34, 4.35, 27.02], [2.06, 6.41, 26.43], [2.22, 11.08, 6.65], [-0.01, 8.87, 6.76], [-0.0, 11.09, 8.84], [2.2, 8.87, 8.85], [2.22, 11.08, 8.83], [2.21, 11.08, 11.05], [-0.0, 8.87, 11.05], [0.0, 11.08, 13.26], [2.22, 8.87, 13.26], [2.22, 11.08, 13.26], [2.22, 11.08, 15.48], [0.0, 8.87, 15.48], [0.0, 11.08, 17.69], [2.22, 8.87, 17.69], [2.22, 11.08, 17.69], [2.22, 11.08, 19.91], [0.0, 8.87, 19.91], [0.0, 11.08, 22.13], [2.22, 8.87, 22.13], [2.22, 11.08, 22.13], [2.19, 10.87, 24.36], [-0.01, 8.95, 24.17], [-0.48, 10.31, 27.22], [1.96, 8.42, 27.17], [3.95, 8.91, 28.14], [-6.65, 6.65, 6.65], [-0.01, 13.3, 6.76], [-0.0, 15.52, 8.84], [2.2, 13.3, 8.85], [-6.65, 6.65, 8.83], [2.21, 15.51, 11.05], [-0.0, 13.31, 11.05], [-0.0, 15.51, 13.26], [2.22, 13.3, 13.26], [2.22, 15.51, 13.26], [2.22, 15.51, 15.48], [-0.0, 13.3, 15.48], [-0.0, 15.51, 17.69], [2.22, 13.3, 17.69], [2.22, 15.51, 17.69], [2.22, 15.51, 19.91], [-0.0, 13.3, 19.91], [-0.0, 15.51, 22.13], [2.22, 13.3, 22.13], [2.22, 15.51, 22.13], [-6.44, 6.48, 24.33], [0.09, 14.4, 25.16], [-0.33, 16.09, 27.29], [1.77, 13.39, 27.23], [-5.39, 6.13, 27.85], [6.65, 6.65, 6.65], [4.42, 4.43, 6.76], [4.43, 6.65, 8.84], [-2.23, 13.3, 8.85], [6.65, 6.65, 8.83], [-2.22, 15.51, 11.05], [4.43, 4.44, 11.05], [4.43, 6.65, 13.26], [-2.22, 13.3, 13.26], [6.65, 6.65, 13.26], [6.65, 6.65, 15.48], [-4.43, 13.3, 15.48], [4.43, 6.65, 17.69], [-2.22, 13.3, 17.69], [6.65, 6.65, 17.69], [6.65, 6.65, 19.91], [-4.43, 13.3, 19.91], [4.43, 6.65, 22.13], [-2.22, 13.3, 22.13], [6.65, 6.65, 22.13], [6.49, 6.72, 24.33], [4.5, 4.55, 24.03], [4.12, 6.64, 27.26], [-1.92, 13.31, 27.0], [6.42, 6.44, 27.92], [-2.22, 2.22, 6.65], [4.42, 8.87, 6.76], [4.43, 11.09, 8.84], [6.64, 8.87, 8.85], [-2.22, 2.22, 8.83], [6.64, 11.08, 11.05], [4.43, 8.87, 11.05], [4.43, 11.08, 13.26], [6.65, 8.87, 13.26], [6.65, 11.08, 13.26], [6.65, 11.08, 15.48], [4.43, 8.87, 15.48], [4.43, 11.08, 17.69], [6.65, 8.87, 17.69], [6.65, 11.08, 17.69], [6.65, 11.08, 19.91], [4.43, 8.87, 19.91], [4.43, 11.08, 22.13], [6.65, 8.87, 22.13], [6.65, 11.08, 22.13], [-2.34, 2.37, 24.37], [4.29, 8.96, 24.22], [4.09, 10.99, 27.35], [6.04, 8.81, 27.34], [-2.55, 2.97, 27.9], [0.58, 14.96, 38.81], [-2.37, 14.96, 39.43], [-2.37, 15.0, 36.33], [0.58, 15.01, 35.95], [0.64, 14.95, 32.96], [-2.33, 14.98, 33.15], [-2.41, 15.01, 30.03], [0.56, 14.93, 29.88], [-5.33, 9.05, 38.81], [-8.28, 9.05, 39.43], [-8.28, 9.09, 36.33], [-5.33, 9.1, 35.95], [-5.38, 9.12, 32.94], [-8.33, 9.08, 33.23], [-8.06, 9.12, 30.17], [-5.11, 9.07, 29.88], [-2.37, 12.0, 38.81], [-5.33, 12.0, 39.43], [-5.33, 12.05, 36.33], [-2.38, 12.05, 35.95], [-2.3, 12.01, 32.95], [-5.26, 12.05, 33.41], [-5.37, 11.99, 30.53], [-2.4, 12.1, 29.88], [3.54, 12.0, 38.81], [0.58, 12.0, 39.43], [0.58, 12.05, 36.33], [3.54, 12.05, 35.95], [3.57, 12.05, 32.98], [0.63, 12.02, 33.4], [0.57, 11.98, 30.52], [3.49, 12.0, 29.94], [-2.37, 6.09, 38.81], [-5.33, 6.09, 39.43], [-5.33, 6.14, 36.33], [-2.38, 6.14, 35.95], [-2.29, 6.11, 32.92], [-5.26, 6.15, 33.12], [-5.31, 6.09, 29.97], [-2.32, 6.13, 29.83], [0.58, 9.05, 38.81], [-2.37, 9.05, 39.43], [-2.37, 9.09, 36.33], [0.58, 9.1, 35.95], [0.54, 9.08, 32.93], [-2.42, 9.05, 33.28], [-2.17, 9.14, 30.22], [0.77, 9.05, 29.82], [6.49, 9.05, 38.81], [3.54, 9.05, 39.43], [3.54, 9.09, 36.33], [6.49, 9.1, 35.95], [6.44, 9.07, 33.05], [3.49, 9.09, 33.27], [3.69, 9.01, 30.22], [6.72, 9.09, 30.08], [0.58, 3.14, 38.81], [-2.37, 3.14, 39.43], [-2.37, 3.18, 36.33], [0.58, 3.18, 35.95], [0.67, 3.21, 32.85], [-2.31, 3.16, 33.14], [-2.39, 3.14, 30.01], [0.6, 3.25, 29.65], [3.54, 6.09, 38.81], [0.58, 6.09, 39.43], [0.58, 6.14, 36.33], [3.54, 6.14, 35.95], [3.54, 6.11, 32.96], [0.62, 6.13, 33.41], [0.61, 6.13, 30.54], [3.49, 6.01, 29.93]], "relaxed_positions_A": [[-2.22, 6.65, 6.65], [4.42, 13.3, 6.76], [-4.43, 6.65, 8.84], [-2.23, 4.43, 8.85], [-2.22, 6.65, 8.83], [-2.22, 6.64, 11.05], [-4.44, 4.44, 11.05], [-4.43, 6.65, 13.26], [-2.22, 4.43, 13.26], [-2.22, 6.65, 13.26], [-2.22, 6.65, 15.48], [4.43, 13.3, 15.48], [-4.43, 6.65, 17.69], [-2.22, 4.43, 17.69], [-2.22, 6.65, 17.69], [-2.22, 6.65, 19.91], [4.43, 13.3, 19.91], [-4.43, 6.65, 22.13], [-2.22, 4.43, 22.13], [-2.22, 6.65, 22.13], [-2.63, 6.68, 24.29], [4.36, 13.27, 24.08], [-3.68, 4.81, 26.94], [-0.93, 4.65, 27.39], [-2.03, 6.01, 26.19], [-2.22, 11.08, 6.65], [-4.44, 8.87, 6.76], [-4.43, 11.09, 8.84], [-2.23, 8.87, 8.85], [-2.22, 11.08, 8.83], [-2.22, 11.08, 11.05], [-4.44, 8.87, 11.05], [-4.43, 11.08, 13.26], [-2.22, 8.87, 13.26], [-2.22, 11.08, 13.26], [-2.22, 11.08, 15.48], [-4.43, 8.87, 15.48], [-4.43, 11.08, 17.69], [-2.22, 8.87, 17.69], [-2.22, 11.08, 17.69], [-2.22, 11.08, 19.91], [-4.43, 8.87, 19.91], [-4.43, 11.08, 22.13], [-2.22, 8.87, 22.13], [-2.22, 11.08, 22.13], [-2.3, 10.98, 24.37], [-4.63, 8.71, 24.32], [-3.8, 10.73, 27.5], [-3.11, 7.44, 27.34], [-2.26, 9.24, 28.18], [2.22, 2.22, 6.65], [8.86, 8.87, 6.76], [-0.0, 2.22, 8.84], [-6.66, 8.87, 8.85], [2.22, 2.22, 8.83], [-6.65, 11.08, 11.05], [-0.0, 0.01, 11.05], [0.0, 2.22, 13.26], [-6.65, 8.87, 13.26], [-6.65, 11.08, 13.26], [-6.65, 11.08, 15.48], [0.0, 0.0, 15.48], [0.0, 2.22, 17.69], [-6.65, 8.87, 17.69], [-6.65, 11.08, 17.69], [-6.65, 11.08, 19.91], [0.0, 0.0, 19.91], [0.0, 2.22, 22.13], [-6.65, 8.87, 22.13], [-6.65, 11.08, 22.13], [-6.31, 11.14, 24.39], [7.71, 8.95, 25.26], [-0.31, 1.8, 27.22], [-6.17, 8.34, 27.36], [-8.14, 8.94, 28.16], [2.22, 6.65, 6.65], [-0.01, 4.43, 6.76], [-0.0, 6.65, 8.84], [2.2, 4.43, 8.85], [2.22, 6.65, 8.83], [2.21, 6.64, 11.05], [-0.0, 4.44, 11.05], [0.0, 6.65, 13.26], [2.22, 4.43, 13.26], [2.22, 6.65, 13.26], [2.22, 6.65, 15.48], [0.0, 4.43, 15.48], [0.0, 6.65, 17.69], [2.22, 4.43, 17.69], [2.22, 6.65, 17.69], [2.22, 6.65, 19.91], [0.0, 4.43, 19.91], [0.0, 6.65, 22.13], [2.22, 4.43, 22.13], [2.22, 6.65, 22.13], [2.6, 6.64, 24.39], [0.23, 3.54, 24.99], [-0.02, 6.67, 25.75], [2.29, 4.33, 27.01], [2.02, 6.43, 26.52], [2.22, 11.08, 6.65], [-0.01, 8.87, 6.76], [-0.0, 11.09, 8.84], [2.2, 8.87, 8.85], [2.22, 11.08, 8.83], [2.21, 11.08, 11.05], [-0.0, 8.87, 11.05], [0.0, 11.08, 13.26], [2.22, 8.87, 13.26], [2.22, 11.08, 13.26], [2.22, 11.08, 15.48], [0.0, 8.87, 15.48], [0.0, 11.08, 17.69], [2.22, 8.87, 17.69], [2.22, 11.08, 17.69], [2.22, 11.08, 19.91], [0.0, 8.87, 19.91], [0.0, 11.08, 22.13], [2.22, 8.87, 22.13], [2.22, 11.08, 22.13], [2.23, 10.94, 24.39], [-0.04, 8.94, 24.15], [-0.53, 10.24, 27.23], [2.03, 8.51, 27.18], [3.97, 8.89, 28.18], [-6.65, 6.65, 6.65], [-0.01, 13.3, 6.76], [-0.0, 15.52, 8.84], [2.2, 13.3, 8.85], [-6.65, 6.65, 8.83], [2.21, 15.51, 11.05], [-0.0, 13.31, 11.05], [0.0, 15.51, 13.26], [2.22, 13.3, 13.26], [2.22, 15.51, 13.26], [2.22, 15.51, 15.48], [0.0, 13.3, 15.48], [0.0, 15.51, 17.69], [2.22, 13.3, 17.69], [2.22, 15.51, 17.69], [2.22, 15.51, 19.91], [0.0, 13.3, 19.91], [0.0, 15.51, 22.13], [2.22, 13.3, 22.13], [2.22, 15.51, 22.13], [-6.37, 6.51, 24.33], [0.15, 14.45, 25.16], [-0.34, 16.07, 27.3], [1.92, 13.51, 27.35], [-5.25, 6.25, 27.98], [6.65, 6.65, 6.65], [4.42, 4.43, 6.76], [4.43, 6.65, 8.84], [-2.23, 13.3, 8.85], [6.65, 6.65, 8.83], [-2.22, 15.51, 11.05], [4.43, 4.44, 11.05], [4.43, 6.65, 13.26], [-2.22, 13.3, 13.26], [6.65, 6.65, 13.26], [6.65, 6.65, 15.48], [-4.43, 13.3, 15.48], [4.43, 6.65, 17.69], [-2.22, 13.3, 17.69], [6.65, 6.65, 17.69], [6.65, 6.65, 19.91], [-4.43, 13.3, 19.91], [4.43, 6.65, 22.13], [-2.22, 13.3, 22.13], [6.65, 6.65, 22.13], [6.49, 6.68, 24.35], [4.48, 4.53, 24.0], [4.12, 6.61, 27.36], [-1.84, 13.31, 27.11], [6.47, 6.43, 28.03], [-2.22, 2.22, 6.65], [4.42, 8.87, 6.76], [4.43, 11.09, 8.84], [6.64, 8.87, 8.85], [-2.22, 2.22, 8.83], [6.64, 11.08, 11.05], [4.43, 8.87, 11.05], [4.43, 11.08, 13.26], [6.65, 8.87, 13.26], [6.65, 11.08, 13.26], [6.65, 11.08, 15.48], [4.43, 8.87, 15.48], [4.43, 11.08, 17.69], [6.65, 8.87, 17.69], [6.65, 11.08, 17.69], [6.65, 11.08, 19.91], [4.43, 8.87, 19.91], [4.43, 11.08, 22.13], [6.65, 8.87, 22.13], [6.65, 11.08, 22.13], [-2.3, 2.39, 24.38], [4.33, 8.84, 24.2], [4.27, 10.95, 27.4], [6.06, 8.66, 27.42], [-2.4, 2.96, 28.0], [0.69, 14.92, 38.83], [-2.27, 14.92, 39.46], [-2.27, 14.97, 36.36], [0.68, 14.97, 35.98], [0.69, 14.96, 32.98], [-2.27, 14.97, 33.31], [-2.31, 15.03, 30.16], [0.67, 14.9, 29.86], [-5.22, 9.01, 38.83], [-8.18, 9.01, 39.46], [-8.18, 9.06, 36.36], [-5.23, 9.06, 35.98], [-5.24, 9.07, 33.0], [-8.19, 9.06, 33.35], [-8.11, 9.07, 30.24], [-5.15, 9.14, 29.93], [-2.27, 11.96, 38.83], [-5.22, 11.97, 39.46], [-5.22, 12.01, 36.36], [-2.27, 12.01, 35.98], [-2.24, 12.02, 33.0], [-5.19, 12.02, 33.42], [-5.25, 12.03, 30.5], [-2.31, 12.08, 29.92], [3.64, 11.96, 38.83], [0.69, 11.97, 39.46], [0.69, 12.01, 36.36], [3.64, 12.01, 35.98], [3.66, 12.03, 33.0], [0.71, 12.01, 33.4], [0.64, 11.98, 30.48], [3.56, 12.03, 29.91], [-2.27, 6.05, 38.83], [-5.22, 6.05, 39.46], [-5.22, 6.1, 36.36], [-2.27, 6.1, 35.98], [-2.26, 6.1, 32.97], [-5.21, 6.12, 33.29], [-5.2, 6.16, 30.11], [-2.2, 6.12, 29.88], [0.69, 9.01, 38.83], [-2.27, 9.01, 39.46], [-2.27, 9.06, 36.36], [0.68, 9.06, 35.98], [0.68, 9.06, 32.99], [-2.29, 9.05, 33.36], [-2.2, 9.1, 30.23], [0.76, 9.06, 29.85], [6.6, 9.01, 38.83], [3.64, 9.01, 39.46], [3.64, 9.06, 36.36], [6.6, 9.06, 35.98], [6.59, 9.06, 33.06], [3.63, 9.06, 33.37], [3.72, 9.03, 30.27], [6.68, 9.09, 30.08], [0.69, 3.1, 38.83], [-2.27, 3.1, 39.46], [-2.27, 3.15, 36.36], [0.68, 3.15, 35.98], [0.72, 3.16, 32.96], [-2.24, 3.16, 33.3], [-2.32, 3.14, 30.14], [0.71, 3.24, 29.74], [3.64, 6.05, 38.83], [0.69, 6.05, 39.46], [0.69, 6.1, 36.36], [3.64, 6.1, 35.98], [3.63, 6.1, 33.04], [0.68, 6.11, 33.42], [0.7, 6.15, 30.51], [3.59, 6.05, 30.02]], "largest_force_eV_per_A": 0.051}, "notes_on_the_results": {"warnings": ["The Fermi level has reached r²SCAN's own conduction band, whose carriers hold it back, so the barriers are less sure. The edges are read just behind the relaxed atoms.", "The joined cell has rearranged, moving an atom of O in Na₃OCl by 3.2 Å, and another search could end elsewhere.", "The crystals have begun to react or mix, and the values include that. These atoms have lost at least half of their shortest bonds to their own crystal, and are bonded to the other: 5 Na of Na₃OCl (from O to Se)."]}, "run_times": ["structure search with the learned potential PET-MAD and D3 (272 atoms): 1,146 s on 16 vCPUs (AMD EPYC).", "r²SCAN+rVV10 potentials and edges of a bulk crystal in our DFT code (5 atoms): 4 s on 16 vCPUs (AMD EPYC).", "HSE06 band edges of a bulk crystal in our DFT code (5 atoms): 7 s on 16 vCPUs (AMD EPYC).", "r²SCAN+rVV10 relaxation of a slab in our DFT code, 4 runs (72 to 272 atoms): 105 to 2,820 s each on 16 vCPUs (AMD EPYC, Intel Xeon).", "r²SCAN+rVV10 single point of a slab in our DFT code, 5 runs (72 to 272 atoms): 77 to 577 s each on 16 vCPUs (AMD EPYC).", "r²SCAN+rVV10 relaxation of a slab in our DFT code (272 atoms): 1,353 s on 60 vCPUs (Intel Xeon).", "r²SCAN+rVV10 relaxation of a slab in our DFT code, with no result as it stopped with an error, 2 runs: 1,362 to 2,257 s each on 16 vCPUs (AMD EPYC, Intel Xeon)."]}